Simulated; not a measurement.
{"series": "The ideal strength of wurtzite crystals in shear on (1 0 -1 1) along [-1 2 -1 0]", "what_changes": "the crystal", "about": "These values are gathered from the members' own records, and the series may have further members that aren't given here. A pair of members is compared in the methods that have both. The methods disagree on it if two put it in opposite orders, each by more than any stated margin, and it's otherwise too close to tell if one is within that margin. Signs are counted likewise. A percentage is null where the mean size is within the margin. Agreement between methods doesn't show that they're right.", "quantities": [{"quantity": "the peak stress, in GPa", "methods_and_checks": ["The ideal strength is the first peak of the true stress against the engineering strain, along a path that keeps the cell's periodicity and the symmetry that the load leaves. It is an upper bound for a crystal with no defects, and real ones usually fail far below it. Each functional followed its own path in VASP 6.6.1 (a patched build), but any value of HSE06's is an estimate from a single point. On the cases calculated so far, the main method missed its check against published measurements, most of them taken from abstracts or at second hand: a crystal's lowest limit in shear differed from the stress at an indenter's first pop-in by 38% (1.9 GPa) at the median of 22 crystals, and was the higher in 12, and the order was right in 83% of the pairs whose measurements differ by over 30%."], "members": [{"member": "wurtzite AlN", "r2SCAN": 23.2, "PBEsol": 19.6, "RPBE": 20.9, "HSE06": 22.5}, {"member": "wurtzite ZnO", "r2SCAN": 7.99, "PBEsol": 7.94, "RPBE": 8.56, "HSE06": 9.09}, {"member": "wurtzite GaN", "r2SCAN": 24.1, "PBEsol": 22.3, "RPBE": 21.3, "HSE06": 24.4}], "agreement": {"margin": 0.2, "all methods": {"on_each_member's_sign": {"agree": 3, "disagree": 0}, "on_each_pair's_order": {"agree": 3, "disagree": 0}}, "PBEsol against r2SCAN": {"on_each_member's_sign": {"agree": 3, "disagree": 0}, "on_each_pair's_order": {"agree": 3, "disagree": 0}, "mean_difference": -1.82, "mean_absolute_difference_as_percent_of_the_mean_size": 9.9, "mean_absolute_difference_in_changes_between_members_as_percent_of_their_mean_size": 22.0}, "RPBE against r2SCAN": {"on_each_member's_sign": {"agree": 3, "disagree": 0}, "on_each_pair's_order": {"agree": 3, "disagree": 0}, "mean_difference": -1.51, "mean_absolute_difference_as_percent_of_the_mean_size": 10.3, "mean_absolute_difference_in_changes_between_members_as_percent_of_their_mean_size": 20.9}, "HSE06 against r2SCAN": {"on_each_member's_sign": {"agree": 3, "disagree": 0}, "on_each_pair's_order": {"agree": 3, "disagree": 0}, "mean_difference": 0.233, "mean_absolute_difference_as_percent_of_the_mean_size": 3.8, "mean_absolute_difference_in_changes_between_members_as_percent_of_their_mean_size": 11.2}}}, {"quantity": "the strain at the peak, in per cent", "methods_and_checks": ["The ideal strength is the first peak of the true stress against the engineering strain, along a path that keeps the cell's periodicity and the symmetry that the load leaves. It is an upper bound for a crystal with no defects, and real ones usually fail far below it. Each functional followed its own path in VASP 6.6.1 (a patched build), but any value of HSE06's is an estimate from a single point. On the cases calculated so far, the main method missed its check against published measurements, most of them taken from abstracts or at second hand: a crystal's lowest limit in shear differed from the stress at an indenter's first pop-in by 38% (1.9 GPa) at the median of 22 crystals, and was the higher in 12, and the order was right in 83% of the pairs whose measurements differ by over 30%."], "members": [{"member": "wurtzite AlN", "r2SCAN": 24.5, "PBEsol": 23.6, "RPBE": 24.5}, {"member": "wurtzite ZnO", "r2SCAN": 26.4, "PBEsol": 26.9, "RPBE": 28.0}, {"member": "wurtzite GaN", "r2SCAN": 31.5, "PBEsol": 31.5, "RPBE": 31.5}], "agreement": {"margin": 2.0, "all methods": {"on_each_member's_sign": {"agree": 3, "disagree": 0}, "on_each_pair's_order": {"agree": 2, "disagree": 0, "too_close_to_tell": 1}}, "PBEsol against r2SCAN": {"on_each_member's_sign": {"agree": 3, "disagree": 0}, "on_each_pair's_order": {"agree": 2, "disagree": 0, "too_close_to_tell": 1}, "mean_difference": -0.133, "mean_absolute_difference_as_percent_of_the_mean_size": 1.7, "mean_absolute_difference_in_changes_between_members_as_percent_of_their_mean_size": 20.0}, "RPBE against r2SCAN": {"on_each_member's_sign": {"agree": 3, "disagree": 0}, "on_each_pair's_order": {"agree": 2, "disagree": 0, "too_close_to_tell": 1}, "mean_difference": 0.533, "mean_absolute_difference_as_percent_of_the_mean_size": 1.9, "mean_absolute_difference_in_changes_between_members_as_percent_of_their_mean_size": 22.9}}}]}